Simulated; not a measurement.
{"formula": "Rb3MnS3", "space_group": "P2_1/c", "property": "magnetic ground state among collinear orders", "method": {"name": "r²SCAN+rVV10", "program": "dft", "known_error": "On insulators without a U in our tests, it told rightly whether a magnet has a net moment or is an antiferromagnet in 124 of 135, missed measured ordered moments by 0.4 μB on average, and gave an order to 9 of 22 that really have none. Its competing phases and elements may have used any of our builds. Put on one zero, their energies agreed within 0.13 meV per atom in nine of ten, but about one magnetic run in fifty ended in another state."}, "notes": ["The moments are spins alone, and a site's is that within a sphere whose radius is about 0.4 of its atom's shortest bond.", "Without a U, the gap in r²SCAN+rVV10 of a compound with moments on an open d shell can be several times too narrow."], "caution": "Some of these results are doubtful; see the notes after them.", "structure": {"cell": {"a": 7.767, "b": 13.039, "c": 10.4, "beta": 127.41}, "sites": [["Rb", "4e", 0.0976, 0.1356, 0.4779], ["Rb", "4e", 0.1296, 0.0782, 0.8824], ["Rb", "4e", 0.3776, 0.6864, 0.5715], ["Mn", "4e", 0.4377, 0.0552, 0.3479], ["S", "4e", 0.1578, 0.1663, 0.1949], ["S", "4e", 0.3971, 0.6134, 0.8903], ["S", "4e", 0.3954, 0.5464, 0.2687]], "relaxed_in": "r²SCAN+rVV10", "starting_structure": "a guess, made by putting other elements into another crystal's structure, and relaxing or resizing it with learned potentials"}, "values": {"magnetic_order": "antiferromagnetic", "kind_of_order_is_decided_in_this_method": true, "net_moment_μB_per_formula_unit": 0.0, "site_moments_μB": {"Mn": [3.37, -3.37]}, "list_of_orders": [{"order": "the ground state's order (spins opposed in all of the Mn–Mn pairs at 3.05 Å, all at 6.39 Å and none at 7.07 Å)", "energy_meV_per_magnetic_atom": -145}, {"order": "spins opposed in all of the Mn–Mn pairs at 3.05 Å, all at 6.39 Å and all at 7.07 Å", "energy_meV_per_magnetic_atom": -145}, {"order": "spins opposed in all of the Mn–Mn pairs at 3.05 Å, all at 6.39 Å and half at 7.07 Å", "energy_meV_per_magnetic_atom": -143}, {"order": "spins opposed in all of the Mn–Mn pairs at 3.05 Å, none at 6.39 Å and none at 7.07 Å", "energy_meV_per_magnetic_atom": -143}, {"order": "parallel spins", "energy_meV_per_magnetic_atom": 0}]}, "ground_state": {"method": "r²SCAN+rVV10", "program": "dft", "energy_above_hull_meV_per_atom": 24}, "notes_on_the_results": {"notes": ["By their coarse meshes of k-points, the list's energies can be several meV off.", "Spins are opposed in all of the Mn–Mn pairs at 3.05 Å. The spins form alternating (101) layers, 2.0 Å apart.", "This is the lowest state found from 20 collinear starts. The list's distances and energies, per Mn, are from rougher runs with fewer k-points, on one structure close to the final one. With the two compared states relaxed and with the full k-points, this state lies 90 meV per Mn below parallel spins. The list leaves out further states, from +2.1 up. In the list, the state at 0 is a metal."]}}